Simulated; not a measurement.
{"reaction": "MoOF4 + H2O2 → MoO(OOH)F3 + HF", "what": "Protolysis in the gas: the OOH of H2O2 takes the place of F on Mo, and that leaves with its H.", "about": "One reaction of two uncharged molecules in the gas. The first is a precursor for atomic layer or chemical vapour deposition, a fragment of one or the product of its earlier exchanges, and the other a co-reactant, etchant, by-product or radical that it may meet. Such reactions run where doses overlap, and are only analogues of those on a surface. The reaction was listed by rule, so the same pair may react faster in another way, and its molecules may never have been made. Each is taken as a monomer, though some, such as BH3 and many of Al's, dimerise. Formulas show which atoms are joined, and no multiple bonds.", "method": {"program": "PySCF 2.15.1, in Gaussian basis sets with density fitting. Elements beyond Kr have scalar-relativistic core potentials, and lighter ones no relativity.", "search": "The learned potential OrbMol-v2 searched each molecule's shapes, conformers and spins. It sought the path from random guesses with the bonds half made, and by drawing the free molecules together, and followed each saddle down on both sides. Isomers of one complex are taken to interconvert freely.", "structures": "The lowest few forms of each molecule and the lowest path's saddles were relaxed in ωB97X-D3(BJ), in def2-TZVP with def2-SVP on C and H. So were that path's intermediates, and the reactants' complex and the deepest one where the potential binds them by over 34 kJ/mol, in one whole spin. That functional also gave the harmonic vibrations (by finite differences), the dipoles, the Mayer bond orders and the Hirshfeld charges, whose free atoms are spherical, spin-restricted Hartree–Fock ones.", "energies": "Single points on those structures in def2-TZVPD, with no counterpoise correction. ωB97M-V is the main method, and each molecule has the spin that is lowest in it. Open shells are unrestricted, and so is a singlet saddle, pair's complex or molecule with a partly filled d shell, where ωB97X-D3(BJ) finds that lower. Those states were tested for stability only in that functional, from which the others start. The d⁰ molecules of Cr, Ru and Os were tested too, unless a doubt says otherwise, but are taken as open shells only where all four functionals prefer that by 8 kJ/mol or more, since exact exchange favours it. Other singlet molecules are restricted and untested. r²SCAN has no exact exchange, and usually puts barriers too low. Spin–orbit coupling is left out, but for the levels of free O, OH and halogen atoms, which are from separate first-order PBE0 runs in our DFT code.", "CCSD(T)": "On restricted Hartree–Fock orbitals with a frozen core, in def2-TZVPP, plus MP2's change on going to def2-QZVPP. It isn't extrapolated to a complete basis. Transition metals' outer s and p shells, and the d shells of Ga to Br and In to I, are correlated in these valence bases with no counterpoise correction, which overbinds their saddles and complexes (by up to 26 kJ/mol, or 39%, in a few tests in MP2).", "thermal_terms": "Ideal gases at 1 bar, of rigid rotors with unscaled harmonic vibrations, each in one conformer. The entropy of modes under about 100 cm⁻¹ is damped by Grimme's formula. All the methods share these terms.", "rates": "Transition-state theory from the free reactants over each saddle, with Eckart's tunnelling. That is in series with their meeting, as hard spheres 5 Å across, and with the products' parting, by detailed balance with such a meeting (or for a single product, with its falling apart at kT/h). They're forward rates, in the limit of high pressure, with any complex in a steady state. An error of 10 kJ/mol changes one eightfold at 300 °C. The shared entropies' error can be tenfold too, and isn't in the spread."}, "known_errors": ["Against measurements on small molecules, ωB97M-V missed three of our five marks. Its reaction enthalpies are off by 7 kJ/mol on average (8%) in 27 cases with no transition metal, which passed, and by 20 (24%) in 14 with one, which missed. Its 16 rates of abstraction are off threefold on average, which passed. Its 12 other rates are off twentyfold, and their changes between like cases by 106%, which missed. The worst are its only two of transition metals: Ti(NMe2)4 with NH3 is ten million times too slow, for no known reason, and Fe(CO)4 with H2, which changes spin, 20,000 times too fast. Its 20 activation energies are off by 7 kJ/mol (42%), which missed. In that order CCSD(T), which lacks that Ti case, is off by 6%, 16%, elevenfold, eightfold and 21%. Four more cases have no calculated rate. Nearly all the rates are of silanes and germanes, and none is of Mo, W, Ru, Rh or Ir, nor of an exchange between centres, a silylation, an addition to an oxo or a transfer of O.", "In 47 random cases with a rate, most of them small, a separate search from other random starts gave one over ten times higher in 1 (2%), by 300,000 times, and over ten times lower in 2.", "DFT refines only the potential's lowest saddle for a stage, unless that fails. "], "molecules": {"MoOF4": {"spin": "singlet", "reacting_bonds": ["Mo–F 1.84 Å, order 0.90"], "charges_e": ["Mo +1.13"], "dipole_D": 0.24, "symmetry_number": 4}, "H2O2": {"spin": "singlet", "reacting_bonds": ["H–O 0.97 Å, order 0.98"], "dipole_D": 1.85, "symmetry_number": 2}, "MoO(OOH)F3": {"spin": "singlet", "reacting_bonds": ["Mo–O 1.89 Å, order 0.94; summed over that group's 2 donor atoms, 1.17"], "charges_e": ["Mo +1.05"], "dipole_D": 2.25, "symmetry_number": 1}, "HF": {"spin": "singlet", "reacting_bonds": ["H–F 0.93 Å, order 0.97"], "dipole_D": 1.9, "symmetry_number": 1}}, "reaction_enthalpy_at_298_K_kJ_mol": {"ωB97M-V": 7.8, "PW6B95-D3(BJ)": 4.9, "PBE0-D3(BJ)": 6.2, "r²SCAN-D4": 1.6, "CCSD(T)": -3.6, "range": "11.4 kJ/mol, of values near zero", "signs": "differ"}, "of_which_zero_point_kJ_mol": -5.1, "reaction_entropy_at_298_K_J_mol_K": -13.3, "ωB97M-V_reaction_free_energy_at_1_bar_kJ_mol": {"100 °C": 12.8, "200 °C": 13.8, "300 °C": 14.7, "400 °C": 15.5}, "paths": [{"whole_spin": "singlet", "tries": 216, "path": "The lowest found. A lower one may exist.", "stages": [{"saddle_between": "the reactants' complex and the products' complex, by descents in DFT", "imaginary_mode_cm-1": "638i", "enthalpy_over_the_free_reactants_at_298_K_kJ_mol": {"ωB97M-V": 30.2, "PW6B95-D3(BJ)": 34.3, "PBE0-D3(BJ)": 30.2, "r²SCAN-D4": 17.8, "CCSD(T)": 24.3, "range": "16.5 kJ/mol, 60% of their mean size", "signs": "agree"}, "of_which_zero_point_kJ_mol": -3.8, "entropy_at_298_K_J_mol_K": -158.4, "parting": ["Mo–F 2.20 Å, order 0.42", "H–O 1.19 Å, order 0.49"], "forming": ["Mo–O 2.11 Å, order 0.58; summed over that group's 2 donor atoms, 0.61", "H–F 1.18 Å, order 0.45"], "charge_on_the_first_reactants_atoms_e": -0.04, "structure_Å": "Mo 0.00 0.00 0.00; F 0.75 1.02 1.32; F -0.22 -0.73 -1.67; F 1.24 1.37 -1.20; F -1.50 1.02 -0.11; O -0.41 -1.30 0.90; O 2.82 -0.64 0.74; H 3.26 -1.49 0.59; O 1.99 -0.59 -0.41; H 1.99 0.50 -0.91"}], "lowest_complexes_found": [{"what": "the reactants' complex", "enthalpy_over_the_free_reactants_at_298_K_kJ_mol": {"ωB97M-V": -60.4, "PW6B95-D3(BJ)": -55.4, "PBE0-D3(BJ)": -53.7, "r²SCAN-D4": -60.7, "range": "7.0 kJ/mol, 12% of their mean size", "signs": "agree"}, "entropy_at_298_K_J_mol_K": -147.5, "parting": ["Mo–F 1.87 Å, order 0.81", "H–O 0.98 Å, order 0.95"], "forming": ["Mo–O 2.44 Å, order 0.28; summed over that group's 2 donor atoms, 0.30", "H–F 1.97 Å, order 0.03"], "charge_on_the_first_reactants_atoms_e": -0.11}]}], "rates": {"°C": [100, 200, 300, 400], "log10_rate_constant_cm3_per_molecule_and_s": {"ωB97M-V": [-18.8, -17.8, -17.0, -16.5], "PW6B95-D3(BJ)": [-19.4, -18.2, -17.4, -16.8], "PBE0-D3(BJ)": [-18.8, -17.8, -17.0, -16.5], "r²SCAN-D4": [-17.1, -16.4, -15.9, -15.5], "CCSD(T)": [-18.0, -17.1, -16.5, -16.0], "range": [2.3, 1.8, 1.5, 1.3]}, "ωB97M-V_log10_chance_per_collision": [-9.4, -8.4, -7.7, -7.2], "ωB97M-V_limited_at_300_°C_by": "a saddle", "ωB97M-V_tunnelling_factor_at_the_highest_saddle": [1.3, 1.2, 1.1, 1.1]}, "run_times": ["search over shapes, conformers and spins, with the learned potential OrbMol-v2, 4 runs (2 to 8 atoms): 12 to 38 s each on 4 vCPUs (AMD EPYC).", "ωB97X-D3(BJ) relaxations and vibrations, and single points in four functionals, in PySCF, 2 runs (6 to 8 atoms): 175 to 631 s each on 8 vCPUs (AMD EPYC).", "ωB97X-D3(BJ) relaxations and vibrations, and single points in four functionals, in PySCF, 2 runs (2 to 4 atoms): 10 to 23 s each on 4 vCPUs (AMD EPYC).", "search for a reaction's path, with the learned potential OrbMol-v2, 2 runs (10 atoms): 188 to 480 s each on 16 vCPUs (AMD EPYC).", "ωB97X-D3(BJ) saddle search and vibrations, and single points in four functionals, in PySCF (10 atoms): 1,477 s on 8 vCPUs (AMD EPYC).", "ωB97X-D3(BJ) relaxation of a complex, its vibrations, and single points in four functionals, in PySCF (10 atoms): 735 s on 8 vCPUs (AMD EPYC).", "CCSD(T) in a triple-zeta basis, and MP2 in that and a quadruple-zeta one, in PySCF, 2 runs (8 to 10 atoms): 1,149 to 2,119 s each on 16 vCPUs (AMD EPYC).", "CCSD(T) in a triple-zeta basis, and MP2 in that and a quadruple-zeta one, in PySCF (6 atoms): 485 s on 8 vCPUs (AMD EPYC).", "CCSD(T) in a triple-zeta basis, and MP2 in that and a quadruple-zeta one, in PySCF, 2 runs (2 to 4 atoms): 4 to 10 s each on 4 vCPUs (AMD EPYC)."]}